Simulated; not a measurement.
{"material": "Fm-3m NbN(100) on P6₃mc GaN(10-10)", "family": "metals on semiconductors and insulators", "design": {"substrate": "GaN", "film": "NbN", "fit": 1}, "method": "One abrupt interface between two stoichiometric slabs in vacuum, at 0 K, with the film strained to the substrate. Indices are on the axes of each space group's standard setting. Each crystal was relaxed beforehand in r²SCAN+rVV10 in VASP. The learned potential PET-MAD ranked its faces and endings, and with D3 chose the arrangement, and but for magnetic metals and some other magnets set the film's thinning and inner displacements and each slab's far face, which DFT holds as they are. r²SCAN+rVV10 in our DFT code (PAW, 480 eV, dipole correction) relaxed up to 6 Å on each side of the interface, and the same atoms of each slab alone, for up to three pairs of endings. The values are those of the pair with the highest work of separation less the cost of its two cuts, which is the potential's less what the bare slabs gain in DFT. Band edges are those of the unstrained bulk crystals in HSE06, plus any spin–orbit shift from r²SCAN in VASP, lined up by the atoms' potentials in each slab's middle, and followed to the interface along any field there.", "check_against_measurements": {"summary": "The barriers were compared with published measurements on 249 pairs, whatever face was measured and with a pair's two barriers related by its measured gap, and were 0.45 eV off for electrons and 0.53 for holes (root mean square), with the largest misses on wide gaps. Their differences between two substrates under one metal beat predicting none, though for electrons only narrowly without the gaps of over 5 eV, but those between two metals on one substrate didn't: they were 0.44 eV off against 0.38, though 70% of those measured at 0.2 eV or more had the right sign. The works were compared with those of 62 pairs, mostly from liquid drops on ceramics or glass and then raised by 28% (the median by which the solid metals' calculated surface energies exceed their liquids' measured surface tensions), and were 0.76 J/m² too high on average, most of all on nitrides, SiC and diamond, and their differences were worse than predicting none (1.04 against 0.54 J/m²). The dipole is unchecked. Where two metals' barriers were calculated to differ by 0.65 eV or more, the measured difference was typically a third of that, so a ranking of metals is the calculation's, and may not hold in real contacts. The 25 electron barriers that were calculated at 0.6 eV or less, with 1.5 eV or more for holes, were 0.5 eV too low on average. About a fifth of the library was added after this comparison: most of its magnets, ordered alloys and semimetals, every crystal of over 24 atoms, and those with Pr, Nd or a noble gas. Eleven electron barriers with those metals, seven of them Cr's, were then 0.77 eV off, or 0.43 without Cr on BN, which was 2.2 eV too low. Three more were stopped unfinished.", "properties": {"electron barrier": {"bar": "missed, with an error in a change of substrate of 0.63 eV, against a bar of 0.40 and 1.31 for predicting no change", "least_change_taken_as_resolved": "0.65 eV"}, "hole barrier": {"bar": "missed, with an error in a change of substrate of 0.80 eV, against a bar of 0.40 and 1.71 for predicting no change", "least_change_taken_as_resolved": "0.8 eV"}}, "failed": {"a barrier's change between two metals on one substrate": "an error of 0.44 eV, against a bar of 0.40 and 0.38 for predicting no change", "work of separation": "an error in a change of 1.04 J/m², against a bar of 0.45 and 0.54 for predicting no change"}}, "known_limit": "Against measurements of liquid metals on crystals with a gap, this method's works of separation did worse than predicting no change. They are those of ideal, clean faces, and can be many times the measured ones, above all on diamond, SiC and nitrides.", "warnings": ["Nothing tests how far the two crystals would react in time, or whether this interface could be grown. Other faces, endings or oxygen contents can give very different values."], "substrate": {"formula": "GaN", "space_group": "P6_3mc", "lattice_lengths_A": [3.182, 3.182, 5.183], "face": "(10-10)", "cells_in_the_ending": 1, "outer_planes_before_relaxing": "GaN, GaN at 0.9 Å, GaN at 2.8 Å", "on_the_relaxed_bare_face": "each element's outermost atom lies at a depth of 0.0 Å for N and 0.2 Å for Ga", "hse06_gap_eV": 3.2, "r2scan_rvv10_gap_without_spin_orbit_coupling_eV": 2.32, "spin_orbit_coupling_included": true, "bare_ionisation_energy_eV": 6.54, "bare_electron_affinity_eV": 3.34}, "film": {"formula": "NbN", "space_group": "Fm-3m", "lattice_lengths_A": [4.404, 4.404, 4.404], "face": "(100)", "cells_in_the_ending": 1, "outer_planes_before_relaxing": "NbN, NbN at 2.2 Å", "on_the_relaxed_bare_face": "each element's outermost atom lies at a depth of 0.0 Å for N and 0.3 Å for Nb", "note": "The lattice lengths are the unstrained crystal's, and the bare levels the strained film's.", "bare_work_function_eV": 3.24}, "fit": "5 cells of NbN(100) on 3 of GaN(10-10), with [011] along [1-210], in 49.5 Å² and 144 atoms; the film is strained by +2.2% and −0.1% in the plane and −0.1% along its normal", "values": {"electron_barrier_eV": 1.3, "hole_barrier_eV": 1.9, "work_of_separation_J_per_m2": 1.86, "shortest_distance_across_A": 2.09, "interface_dipole_eV": -1.4}, "standard_errors": {}, "definitions": {"electron_barrier_eV": "The substrate's conduction edge less the Fermi level.", "hole_barrier_eV": "The Fermi level less the substrate's valence edge.", "work_of_separation_J_per_m2": "The energy to part the interface into two relaxed slabs, with the film still strained.", "shortest_distance_across_A": "The shortest distance between an atom of the substrate and one of the film.", "interface_dipole_eV": "How far joining raises the film's levels against the substrate's, from where a common vacuum level puts them."}, "search": ["the learned potential PET-MAD, with D3's dispersion, relaxed 32 placings, and has a work of separation of 1.78 J/m² for this one", "GaN ends, before relaxing and in one cell of its face, in GaN, GaN at 0.9 Å, GaN at 2.8 Å", "NbN ends, before relaxing and in one cell of its face, in NbN, NbN at 2.2 Å"], "other_endings": [], "bonding": "shortest distance across 2.09 Å (Nb–N, the film's atom first); contacts within 1.17 times their covalent radii and 0.7 Å of both atoms' shortest: Nb–N 6.1 per nm² at 2.09–2.24 Å, Nb–Ga 6.1 per nm² at 2.60–2.90 Å", "structure": {"cell_A": [[3.182, 0.0, 0.0], [0.0, 15.548, 0.0], [0.0, 0.0, 44.8]], "symbols": "Ga N Ga N Ga N Ga N Ga N Ga N Ga N Ga N Ga N Ga N Ga N Ga N Ga N Ga N Ga N Ga N Ga N Ga N Ga N Ga N Ga N Ga N Ga N Ga N Ga N Ga N Ga N Ga N Ga N Ga N Ga N Ga N Ga N Ga N Ga N Ga N Ga N Ga N Ga N Ga N Ga N Ga N Nb N Nb N Nb N Nb N Nb N Nb N Nb N Nb N Nb N Nb N Nb N Nb N Nb N Nb N Nb N Nb N Nb N Nb N Nb N Nb N Nb N Nb N Nb N Nb N Nb N Nb N Nb N Nb N Nb N Nb N", "substrate_atoms": 84, "positions_from_the_learned_potential_A": [[3.18, 5.01, 7.24], [0.0, 3.22, 6.97], [1.59, 2.61, 7.78], [1.59, 0.66, 7.85], [1.59, 5.16, 9.75], [1.59, 3.22, 9.7], [0.0, 2.61, 10.61], [3.18, 0.65, 10.62], [3.18, 5.18, 12.45], [3.18, 3.23, 12.45], [1.59, 2.59, 13.37], [1.59, 0.64, 13.37], [1.59, 5.18, 15.21], [1.59, 3.23, 15.21], [0.0, 2.59, 16.13], [0.0, 0.64, 16.13], [3.18, 5.18, 17.97], [3.18, 3.23, 17.97], [1.59, 2.59, 18.88], [1.59, 0.64, 18.88], [1.59, 5.21, 20.74], [1.59, 3.25, 20.7], [0.0, 2.61, 21.58], [3.18, 0.66, 21.63], [0.0, 5.14, 23.55], [0.0, 3.18, 23.42], [1.59, 2.48, 24.32], [1.59, 0.44, 24.45], [3.18, 10.2, 7.24], [0.0, 8.41, 6.97], [1.59, 7.79, 7.78], [1.59, 5.84, 7.85], [1.59, 10.35, 9.75], [1.59, 8.41, 9.7], [0.0, 7.79, 10.61], [3.18, 5.83, 10.62], [3.18, 10.37, 12.45], [3.18, 8.41, 12.45], [1.59, 7.77, 13.37], [1.59, 5.82, 13.37], [1.59, 10.37, 15.21], [1.59, 8.41, 15.21], [0.0, 7.77, 16.13], [0.0, 5.82, 16.13], [3.18, 10.37, 17.97], [3.18, 8.41, 17.97], [1.59, 7.77, 18.88], [1.59, 5.82, 18.88], [1.59, 10.36, 20.73], [1.59, 8.41, 20.72], [0.0, 7.78, 21.64], [0.0, 5.82, 21.71], [0.0, 10.44, 23.57], [0.0, 8.47, 23.46], [1.59, 7.82, 24.38], [1.59, 5.81, 24.51], [3.18, 15.38, 7.24], [0.0, 13.59, 6.97], [1.59, 12.97, 7.78], [1.59, 11.02, 7.85], [1.59, 15.53, 9.75], [1.59, 13.59, 9.7], [0.0, 12.97, 10.61], [3.18, 11.01, 10.62], [3.18, 15.55, 12.45], [3.18, 13.6, 12.45], [1.59, 12.96, 13.37], [1.59, 11.0, 13.37], [1.59, 15.55, 15.21], [1.59, 13.6, 15.21], [0.0, 12.96, 16.13], [0.0, 11.0, 16.13], [3.18, 15.55, 17.97], [3.18, 13.6, 17.97], [1.59, 12.96, 18.88], [1.59, 11.0, 18.88], [1.59, 0.01, 20.71], [1.59, 13.61, 20.7], [0.0, 12.93, 21.54], [3.18, 11.0, 21.67], [3.18, 0.02, 23.45], [0.0, 13.64, 23.35], [1.6, 13.06, 24.16], [1.59, 11.19, 24.45], [2.95, 0.99, 37.56], [1.36, 2.55, 37.83], [1.35, 2.55, 35.64], [2.95, 1.0, 35.46], [2.94, 0.99, 33.3], [1.35, 2.55, 33.3], [1.73, 2.55, 31.21], [0.12, 0.99, 31.13], [3.09, 0.89, 28.89], [1.52, 2.49, 29.07], [1.62, 2.69, 26.93], [0.01, 1.12, 26.78], [2.95, 13.43, 37.56], [1.36, 14.99, 37.83], [1.35, 14.99, 35.64], [2.95, 13.43, 35.46], [2.94, 13.43, 33.3], [1.35, 14.98, 33.3], [1.68, 14.95, 31.15], [0.08, 13.44, 31.03], [3.14, 13.44, 28.57], [1.53, 14.91, 28.88], [1.58, 15.19, 26.57], [3.18, 13.41, 26.42], [2.95, 10.32, 37.56], [1.36, 11.88, 37.83], [1.35, 11.88, 35.64], [2.95, 10.32, 35.46], [2.94, 10.32, 33.3], [1.35, 11.88, 33.3], [1.67, 11.94, 31.18], [0.11, 10.35, 31.1], [3.12, 10.37, 28.84], [1.55, 11.92, 28.92], [1.58, 11.69, 26.63], [0.01, 10.2, 26.65], [2.95, 7.21, 37.56], [1.36, 8.77, 37.83], [1.35, 8.77, 35.64], [2.95, 7.22, 35.46], [2.94, 7.21, 33.3], [1.35, 8.77, 33.3], [1.72, 8.75, 31.19], [0.15, 7.21, 31.17], [3.08, 7.22, 28.97], [1.51, 8.8, 29.04], [1.62, 8.77, 26.91], [0.01, 7.16, 26.83], [2.95, 4.1, 37.56], [1.36, 5.66, 37.83], [1.35, 5.66, 35.64], [2.95, 4.11, 35.46], [2.94, 4.1, 33.3], [1.35, 5.66, 33.3], [1.73, 5.68, 31.16], [0.15, 4.11, 31.13], [3.11, 4.11, 28.9], [1.52, 5.67, 28.94], [1.6, 5.63, 26.62], [0.02, 4.16, 26.68]], "relaxed_positions_A": [[3.18, 5.01, 7.24], [0.0, 3.22, 6.97], [1.59, 2.61, 7.78], [1.59, 0.66, 7.85], [1.59, 5.16, 9.75], [1.59, 3.22, 9.7], [0.0, 2.61, 10.61], [3.18, 0.65, 10.62], [3.18, 5.18, 12.45], [3.18, 3.23, 12.45], [1.59, 2.59, 13.37], [1.59, 0.64, 13.37], [1.59, 5.18, 15.21], [1.59, 3.23, 15.21], [0.0, 2.59, 16.13], [0.0, 0.64, 16.13], [3.18, 5.18, 17.97], [3.18, 3.23, 17.97], [1.59, 2.59, 18.88], [1.59, 0.64, 18.88], [1.59, 5.2, 20.74], [1.59, 3.24, 20.7], [0.0, 2.6, 21.6], [3.18, 0.65, 21.63], [-0.0, 5.13, 23.54], [0.0, 3.17, 23.43], [1.6, 2.47, 24.37], [1.59, 0.41, 24.49], [3.18, 10.2, 7.24], [0.0, 8.41, 6.97], [1.59, 7.79, 7.78], [1.59, 5.84, 7.85], [1.59, 10.35, 9.75], [1.59, 8.41, 9.7], [0.0, 7.79, 10.61], [3.18, 5.83, 10.62], [3.18, 10.37, 12.45], [3.18, 8.41, 12.45], [1.59, 7.77, 13.37], [1.59, 5.82, 13.37], [1.59, 10.37, 15.21], [1.59, 8.41, 15.21], [0.0, 7.77, 16.13], [0.0, 5.82, 16.13], [3.18, 10.37, 17.97], [3.18, 8.41, 17.97], [1.59, 7.77, 18.88], [1.59, 5.82, 18.88], [1.59, 10.35, 20.74], [1.59, 8.4, 20.72], [-0.0, 7.78, 21.65], [0.0, 5.82, 21.69], [-0.01, 10.45, 23.57], [-0.0, 8.48, 23.46], [1.59, 7.83, 24.4], [1.59, 5.82, 24.48], [3.18, 15.38, 7.24], [0.0, 13.59, 6.97], [1.59, 12.97, 7.78], [1.59, 11.02, 7.85], [1.59, 15.53, 9.75], [1.59, 13.59, 9.7], [0.0, 12.97, 10.61], [3.18, 11.01, 10.62], [3.18, 15.55, 12.45], [3.18, 13.6, 12.45], [1.59, 12.96, 13.37], [1.59, 11.0, 13.37], [1.59, 15.55, 15.21], [1.59, 13.6, 15.21], [0.0, 12.96, 16.13], [0.0, 11.0, 16.13], [3.18, 15.55, 17.97], [3.18, 13.6, 17.97], [1.59, 12.96, 18.88], [1.59, 11.0, 18.88], [1.59, 0.01, 20.72], [1.59, 13.6, 20.7], [0.0, 12.93, 21.56], [3.18, 11.0, 21.66], [3.18, 0.02, 23.48], [0.0, 13.64, 23.35], [1.6, 13.09, 24.2], [1.58, 11.21, 24.45], [2.92, 0.94, 37.59], [1.33, 2.5, 37.86], [1.33, 2.49, 35.67], [2.92, 0.94, 35.5], [2.92, 0.94, 33.34], [1.32, 2.49, 33.34], [1.7, 2.51, 31.24], [0.04, 0.92, 31.13], [3.08, 0.82, 28.89], [1.54, 2.41, 29.09], [1.55, 2.78, 26.95], [-0.01, 1.12, 26.83], [2.92, 13.38, 37.59], [1.33, 14.93, 37.86], [1.33, 14.93, 35.67], [2.92, 13.38, 35.5], [2.92, 13.38, 33.34], [1.32, 14.93, 33.34], [1.62, 14.88, 31.22], [-0.0, 13.35, 31.05], [3.12, 13.49, 28.57], [1.51, 14.9, 28.91], [1.58, 15.17, 26.58], [3.14, 13.33, 26.51], [2.92, 10.27, 37.59], [1.33, 11.82, 37.86], [1.33, 11.82, 35.67], [2.92, 10.27, 35.5], [2.92, 10.27, 33.34], [1.32, 11.82, 33.34], [1.62, 11.83, 31.19], [0.05, 10.25, 31.1], [3.1, 10.33, 28.86], [1.53, 11.92, 28.9], [1.54, 11.52, 26.63], [-0.03, 10.13, 26.6], [2.92, 7.16, 37.59], [1.33, 8.72, 37.86], [1.33, 8.71, 35.67], [2.92, 7.16, 35.5], [2.92, 7.16, 33.34], [1.32, 8.71, 33.34], [1.73, 8.66, 31.24], [0.12, 7.12, 31.18], [3.04, 7.15, 29.03], [1.5, 8.72, 29.06], [1.57, 8.76, 26.93], [-0.03, 7.12, 26.94], [2.92, 4.05, 37.59], [1.33, 5.61, 37.86], [1.33, 5.6, 35.67], [2.92, 4.05, 35.5], [2.92, 4.05, 33.34], [1.32, 5.6, 33.34], [1.75, 5.58, 31.25], [0.11, 4.04, 31.11], [3.11, 4.05, 28.91], [1.52, 5.63, 28.99], [1.59, 5.59, 26.56], [-0.02, 4.18, 26.62]], "largest_force_eV_per_A": 0.07}, "run_times": ["structure search with the learned potential PET-MAD and D3 (144 atoms): 280 s on 16 vCPUs (AMD EPYC).", "r²SCAN+rVV10 potentials and edges of a bulk crystal in our DFT code (4 atoms): 6 s on 16 vCPUs (Intel Xeon).", "HSE06 band edges of a bulk crystal in our DFT code (4 atoms): 9 s on 16 vCPUs (Intel Xeon).", "r²SCAN+rVV10 relaxation of a slab in our DFT code, 3 runs (60 to 144 atoms): 87 to 884 s each on 16 vCPUs (AMD EPYC, Intel Xeon).", "r²SCAN+rVV10 single point of a slab in our DFT code, 3 runs (60 to 144 atoms): 33 to 243 s each on 16 vCPUs (AMD EPYC)."]}